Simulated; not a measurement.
{"material": "amorphous As₅₈Se₄₂", "family": "chalcogenide glasses", "design": {"Ge": 0, "As": 58, "Sb": 0, "Si": 0, "Ga": 0, "chalcogens": {"Se": 100}}, "nominal_atomic_percent": {"As": 58, "Se": 42.0}, "method": "One small cell of this glass, which a learned potential quenched from the melt. r²SCAN-D3 in the DFT code relaxed the atoms without spin, in a cell whose volume the potential had set, and HSE06 was run on the result. A gap lies between a cell's highest filled and lowest empty levels at Γ. The gap without tail states leaves about four orbitals per hundred atoms out of each band. The formation energy is from the elements' crystals, with no correction. The quench is many orders of magnitude faster than any real melt's, and the glass has no hydrogen or pores, so a deposited film may be denser or lighter. This composition may crystallise or unmix when it is really melted. In tests r²SCAN-D3 lowered the potential's resting cells by 20 to 75 meV/atom, so the potential's structures are approximate.", "check_against_measurements": "None of these values has been checked against measurements.", "atoms_in_the_cell": {"As": 46, "Se": 33}, "shows_crystalline_order": false, "formation_energy_ev_per_atom": 0.024, "r2scan_gap_ev": 1.162, "r2scan_gap_without_tail_states_ev": 1.531, "hse06_gap_ev": 1.602, "hse06_gap_without_tail_states_ev": 1.995, "relaxation": {"converged": true, "steps": 12, "energy_change_ev": -1.277, "largest_force_left_ev_per_angstrom": 0.052}, "structure_from_the_learned_potential": {"cubic_cell_side_angstrom": 13.262, "positions_angstrom": {"As": [[10.565, 7.216, 7.329], [5.271, 9.158, 11.82], [8.025, 3.6, 4.313], [7.855, 8.42, 9.96], [0.144, 13.001, 5.023], [8.96, 2.333, 2.386], [3.1, 6.434, 2.968], [11.884, 5.664, 1.654], [1.336, 11.368, 2.298], [12.385, 12.475, 2.804], [5.197, 5.663, 11.33], [3.447, 8.564, 0.153], [10.743, 4.023, 6.471], [0.072, 1.102, 12.755], [0.682, 3.692, 4.118], [11.158, 12.676, 10.139], [8.678, 13.232, 12.858], [12.176, 8.579, 5.858], [5.74, 4.799, 6.134], [9.88, 5.248, 4.464], [6.476, 3.54, 11.231], [5.243, 11.812, 4.81], [6.91, 9.964, 7.004], [5.274, 7.113, 5.292], [6.429, 10.313, 0.479], [6.275, 12.689, 13.072], [4.441, 3.097, 4.85], [11.918, 9.353, 0.778], [2.967, 3.947, 3.099], [8.062, 12.123, 7.44], [2.083, 3.63, 12.752], [1.999, 10.201, 12.237], [8.274, 0.079, 3.221], [12.329, 2.558, 8.955], [12.325, 7.814, 12.062], [8.949, 2.363, 6.261], [11.741, 11.831, 6.54], [7.69, 4.464, 9.197], [1.873, 3.848, 10.256], [6.045, 0.431, 2.098], [3.043, 2.847, 6.912], [4.494, 10.702, 6.887], [8.906, 7.055, 11.775], [3.863, 1.917, 12.851], [9.122, 11.514, 11.116], [6.251, 0.267, 6.365]], "Se": [[11.113, 1.907, 5.361], [7.357, 12.387, 9.738], [0.337, 6.255, 0.066], [6.814, 2.574, 1.305], [1.021, 4.064, 6.466], [4.202, 4.712, 7.945], [6.709, 6.674, 8.765], [7.082, 10.289, 4.605], [12.318, 12.222, 12.218], [4.522, 12.873, 7.916], [1.152, 1.572, 9.743], [4.711, 2.024, 10.543], [10.552, 1.724, 10.401], [5.523, 6.55, 2.973], [0.899, 8.672, 10.752], [2.281, 0.122, 13.005], [10.741, 10.298, 4.974], [13.216, 5.953, 3.676], [9.302, 11.956, 1.543], [12.841, 4.597, 10.124], [8.794, 7.023, 5.672], [2.875, 7.101, 5.266], [4.32, 10.231, 1.66], [3.861, 10.828, 10.816], [6.837, 6.533, 12.913], [10.562, 7.685, 1.865], [13.057, 10.073, 7.512], [0.593, 9.075, 2.183], [9.927, 9.015, 8.804], [1.792, 11.287, 4.662], [3.812, 5.221, 0.007], [9.558, 5.05, 10.571], [12.716, 1.389, 1.862]]}}, "structure_relaxed_by_dft": {"cubic_cell_side_angstrom": 13.262, "positions_angstrom": {"As": [[10.957, 7.249, 7.316], [5.494, 9.117, 11.884], [7.863, 3.943, 4.299], [7.952, 8.183, 9.845], [0.327, 13.252, 5.218], [8.479, 2.738, 2.194], [3.083, 6.173, 2.867], [11.826, 5.762, 1.944], [1.519, 11.617, 2.562], [12.545, 12.685, 2.985], [5.26, 5.553, 11.251], [3.795, 8.438, 0.35], [10.805, 3.99, 6.288], [0.015, 1.03, 12.672], [0.712, 3.585, 4.135], [11.098, 12.691, 10.172], [8.554, 0.134, 12.842], [12.566, 8.911, 6.103], [5.77, 4.545, 6.085], [9.893, 5.395, 4.418], [6.35, 3.336, 11.135], [5.377, 11.82, 4.856], [7.02, 9.905, 7.075], [5.453, 6.875, 5.155], [6.514, 10.403, 0.568], [6.194, 12.707, 13.011], [4.445, 2.836, 4.868], [12.024, 9.519, 0.993], [2.971, 3.678, 3.108], [8.002, 12.1, 7.556], [1.946, 3.536, 12.59], [2.218, 9.954, 12.42], [8.01, 0.464, 3.109], [12.145, 2.498, 8.858], [12.281, 7.915, 12.307], [8.865, 2.455, 6.042], [11.722, 12.172, 6.572], [7.542, 4.252, 9.067], [1.812, 3.538, 10.087], [5.753, 0.507, 1.932], [3.069, 2.819, 7.019], [4.565, 10.469, 6.759], [8.892, 6.769, 11.64], [3.69, 1.828, 12.739], [9.05, 11.615, 11.154], [6.128, 0.207, 6.637]], "Se": [[10.931, 2.066, 4.868], [7.226, 12.448, 9.822], [0.242, 6.309, 0.322], [6.211, 2.803, 1.332], [1.1, 4.033, 6.453], [4.157, 4.751, 7.956], [6.814, 6.532, 8.568], [7.23, 10.302, 4.703], [12.184, 12.188, 12.313], [4.303, 12.547, 7.907], [0.908, 1.33, 9.596], [4.544, 1.883, 10.423], [10.487, 1.699, 10.505], [5.517, 6.414, 2.804], [0.838, 8.596, 10.937], [2.208, 13.22, 12.632], [10.998, 10.4, 5.059], [0.032, 5.938, 3.876], [9.321, 12.406, 1.645], [12.825, 4.523, 9.938], [9.134, 7.267, 5.713], [3.069, 7.107, 5.096], [4.403, 10.344, 1.741], [3.907, 10.537, 10.772], [6.964, 6.159, 12.914], [10.757, 7.938, 2.234], [13.008, 10.574, 7.827], [0.904, 9.297, 2.07], [10.125, 8.821, 8.898], [1.739, 11.315, 4.952], [3.427, 5.402, 12.876], [9.475, 4.845, 10.347], [12.873, 1.491, 1.761]]}}, "run_times": ["a learned potential's quench at 0.5 K/ps in LAMMPS, 4 melts to a run, 4 runs (400 atoms): 6,611 to 7,627 s each on 4 vCPUs (AMD EPYC).", "a learned potential's quench of 6 small cells in LAMMPS (79 atoms): 318 s on 4 vCPUs (AMD EPYC).", "r²SCAN-D3 relaxation, 6 runs (79 to 80 atoms): 133 to 863 s each on 16 vCPUs (AMD EPYC, Intel Xeon).", "r²SCAN-D3 single point, 6 runs (79 to 80 atoms): 10 to 23 s each on 16 vCPUs (AMD EPYC, Intel Xeon).", "HSE06 single point, 6 runs (79 to 80 atoms): 29 to 68 s each on 16 vCPUs (AMD EPYC, Intel Xeon)."]}